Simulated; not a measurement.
{"series": "Ordered monolayers: R = 1H,1H,2H,2H-perfluorodecyl; bare GaN(10-10); 3.04 molecules per nm²", "what_changes": "the head", "about": "These values are gathered from the members' own records, and the series may have further members that aren't given here. A pair of members is compared in the methods that have both. The methods disagree on it if two put it in opposite orders, each by more than any stated margin, and it's otherwise too close to tell if one is within that margin. Signs are counted likewise. A percentage is null where the mean size is within the margin. Agreement between methods doesn't show that they're right.", "quantities": [{"quantity": "the energy of the equation, per molecule, in eV", "methods_and_checks": ["Plane-wave PAW DFT in VASP 6.6.1, at 0 K with no vibrations. rev-vdW-DF2 relaxed the structures, and r²SCAN+rVV10, optB88-vdW and BEEF-vdW are single points on those. These calculations missed our marks against measured monolayers, as their changes of work function are off by 69 to 87%, mostly too negative, and their energies are unchecked. A second, harder search of 55 random layers found a packing over 0.1 eV lower for 3 of them, by up to 0.3 eV (16%). It moved their changes of work function, which depend strongly on the packing, by about 0.14 eV (12%) on average, and by up to 1.6 eV."], "members": [{"member": "R–COOH → RCOO* + H*", "rev-vdW-DF2": -4.19, "r²SCAN+rVV10": -4.67, "optB88-vdW": -4.82, "BEEF-vdW": -4.17}, {"member": "R–NH₂ → RNH₂*", "note": "Protons moved as it relaxed. In each cell the molecules have given 1 to the face, where by the equation they give none. The values are of the relaxed structure.", "rev-vdW-DF2": -2.75, "r²SCAN+rVV10": -3.08, "optB88-vdW": -3.28, "BEEF-vdW": -2.65}, {"member": "R–OH → RO* + H*", "rev-vdW-DF2": -3.11, "r²SCAN+rVV10": -3.46, "optB88-vdW": -3.67, "BEEF-vdW": -3.18}, {"member": "R–PO(OH)₂ → RPO₃H* + H*", "note": "Protons moved as it relaxed. In each cell the molecules have given 2 to the face, where by the equation they give 1. The values are of the relaxed structure.", "rev-vdW-DF2": -5.83, "r²SCAN+rVV10": -6.39, "optB88-vdW": -6.47, "BEEF-vdW": -5.73}, {"member": "R–SH → RS* + H*", "rev-vdW-DF2": -3.38, "r²SCAN+rVV10": -3.72, "optB88-vdW": -3.94, "BEEF-vdW": -3.39}, {"member": "R–SO₃H → RSO₃* + H*", "rev-vdW-DF2": -4.48, "r²SCAN+rVV10": -4.96, "optB88-vdW": -5.12, "BEEF-vdW": -4.49}], "agreement": {"margin": 0.1, "all methods": {"on_each_member's_sign": {"agree": 6, "disagree": 0}, "on_each_pair's_order": {"agree": 15, "disagree": 0}}, "r²SCAN+rVV10 against rev-vdW-DF2": {"on_each_member's_sign": {"agree": 6, "disagree": 0}, "on_each_pair's_order": {"agree": 15, "disagree": 0}, "mean_difference": -0.423, "mean_absolute_difference_as_percent_of_the_mean_size": 10.7, "mean_absolute_difference_in_changes_between_members_as_percent_of_their_mean_size": 8.4}, "optB88-vdW against rev-vdW-DF2": {"on_each_member's_sign": {"agree": 6, "disagree": 0}, "on_each_pair's_order": {"agree": 15, "disagree": 0}, "mean_difference": -0.593, "mean_absolute_difference_as_percent_of_the_mean_size": 15.0, "mean_absolute_difference_in_changes_between_members_as_percent_of_their_mean_size": 4.2}, "BEEF-vdW against rev-vdW-DF2": {"on_each_member's_sign": {"agree": 6, "disagree": 0}, "on_each_pair's_order": {"agree": 15, "disagree": 0}, "mean_difference": 0.0217, "mean_absolute_difference_as_percent_of_the_mean_size": 1.3, "mean_absolute_difference_in_changes_between_members_as_percent_of_their_mean_size": 6.0}}}, {"quantity": "the change of work function, in eV", "methods_and_checks": ["Plane-wave PAW DFT in VASP 6.6.1, at 0 K with no vibrations. rev-vdW-DF2 relaxed the structures, and r²SCAN+rVV10, optB88-vdW and BEEF-vdW are single points on those. These calculations missed our marks against measured monolayers, as their changes of work function are off by 69 to 87%, mostly too negative, and their energies are unchecked. A second, harder search of 55 random layers found a packing over 0.1 eV lower for 3 of them, by up to 0.3 eV (16%). It moved their changes of work function, which depend strongly on the packing, by about 0.14 eV (12%) on average, and by up to 1.6 eV."], "members": [{"member": "R–COOH → RCOO* + H*", "rev-vdW-DF2": 0.1, "r²SCAN+rVV10": 0.14, "optB88-vdW": 0.11, "BEEF-vdW": 0.2}, {"member": "R–NH₂ → RNH₂*", "note": "Protons moved as it relaxed. In each cell the molecules have given 1 to the face, where by the equation they give none. The values are of the relaxed structure.", "rev-vdW-DF2": 0.13, "r²SCAN+rVV10": 0.19, "optB88-vdW": 0.14, "BEEF-vdW": 0.26}, {"member": "R–OH → RO* + H*", "rev-vdW-DF2": 0.84, "r²SCAN+rVV10": 0.92, "optB88-vdW": 0.85, "BEEF-vdW": 0.96}, {"member": "R–PO(OH)₂ → RPO₃H* + H*", "note": "Protons moved as it relaxed. In each cell the molecules have given 2 to the face, where by the equation they give 1. The values are of the relaxed structure.", "rev-vdW-DF2": 2.31, "r²SCAN+rVV10": 2.46, "optB88-vdW": 2.34, "BEEF-vdW": 2.51}, {"member": "R–SH → RS* + H*", "rev-vdW-DF2": 0.16, "r²SCAN+rVV10": 0.21, "optB88-vdW": 0.18, "BEEF-vdW": 0.27}, {"member": "R–SO₃H → RSO₃* + H*", "rev-vdW-DF2": 0.36, "r²SCAN+rVV10": 0.43, "optB88-vdW": 0.37, "BEEF-vdW": 0.47}], "agreement": {"margin": 0.3, "all methods": {"on_each_member's_sign": {"agree": 3, "disagree": 0, "too_close_to_tell": 3}, "on_each_pair's_order": {"agree": 9, "disagree": 0, "too_close_to_tell": 6}}, "r²SCAN+rVV10 against rev-vdW-DF2": {"on_each_member's_sign": {"agree": 3, "disagree": 0, "too_close_to_tell": 3}, "on_each_pair's_order": {"agree": 9, "disagree": 0, "too_close_to_tell": 6}, "mean_difference": 0.075, "mean_absolute_difference_as_percent_of_the_mean_size": 11.5, "mean_absolute_difference_in_changes_between_members_as_percent_of_their_mean_size": 4.9}, "optB88-vdW against rev-vdW-DF2": {"on_each_member's_sign": {"agree": 3, "disagree": 0, "too_close_to_tell": 3}, "on_each_pair's_order": {"agree": 9, "disagree": 0, "too_close_to_tell": 6}, "mean_difference": 0.015, "mean_absolute_difference_as_percent_of_the_mean_size": 2.3, "mean_absolute_difference_in_changes_between_members_as_percent_of_their_mean_size": 1.0}, "BEEF-vdW against rev-vdW-DF2": {"on_each_member's_sign": {"agree": 3, "disagree": 0, "too_close_to_tell": 3}, "on_each_pair's_order": {"agree": 9, "disagree": 0, "too_close_to_tell": 6}, "mean_difference": 0.128, "mean_absolute_difference_as_percent_of_the_mean_size": 19.7, "mean_absolute_difference_in_changes_between_members_as_percent_of_their_mean_size": 4.3}}}]}